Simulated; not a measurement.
{"material": "Cc BiScO₃(010) on Pmc2₁ ScAlN₂(010) [wurtzite (10-10)]", "family": "junctions of semiconductors and insulators", "design": {"substrate": "ScAlN2", "film": "BiScO3", "fit": 1}, "method": "One abrupt interface between two stoichiometric slabs in vacuum, at 0 K, with the film strained to the substrate. Indices are on the axes of each space group's standard setting. Each crystal was relaxed beforehand in r²SCAN+rVV10 in VASP. The learned potential PET-MAD ranked its faces and endings, and with D3 chose the arrangement, and but for magnetic metals and some other magnets set the film's thinning and inner displacements and each slab's far face, which DFT holds as they are. r²SCAN+rVV10 in our DFT code (PAW, 480 eV, dipole correction) relaxed up to 6 Å on each side of the interface, and the same atoms of each slab alone, for up to three pairs of endings. The values are those of the pair with the highest work of separation less the cost of its two cuts, which is the potential's less what the bare slabs gain in DFT. That pair's bare film is then compared, by its shape, with a table, made once beforehand, of the substrates that this library's calculations relaxed for the same cut of its face. Here the most like of them lies clearly above the lowest in a cell that tiles this one, of those with no more paired anions. So the film is also started from that lowest slab, strained to fit, and relaxed and run in the same way as the search's. It ends 0.15 J/m² lower, so the work of separation, the film's bare levels and the dipole are that film's. The field that carries the film's band edges to the interface in the joined cell is still fitted with the search's own film. Band edges are those of the unstrained bulk crystals in HSE06, plus any spin–orbit shift, lined up by the atoms' potentials in each slab's middle, and followed to the interface along any field there. The spin–orbit shifts of BiScO₃ are HSE06's own, on that build. They're how far the whole zone's edges move, against the mean potential, when the coupling is turned on.", "check_against_measurements": {"summary": "The valence offsets were compared with published measurements on 103 pairs, whatever face was measured, and the conduction offsets on 40, many of them derived from measured gaps. They were 0.91 and 0.93 eV off (root mean square). Half of the valence offsets were within 0.38 eV, but 19 missed by over 1 eV, and the worst by 3.9 eV. Sorted afterwards, those with a face that is said to be made neutral by a partly filled plane, or with a warning of a field, did no better than predicting no change, and those with a gap of over 6 eV were about 1.2 eV off. The work and the dipole are unchecked. About a fifth of the library was added after this comparison: most of its magnets, ordered alloys and semimetals, every crystal of over 24 atoms, and those with Pr, Nd or a noble gas.", "properties": {"valence offset": {"bar": "missed, with a mean error in a change of 0.92 eV, against a bar of 0.35 and 1.76 for predicting no change", "least_change_taken_as_resolved": "0.95 eV"}, "conduction offset": {"bar": "missed, with a mean error in a change of 0.70 eV, against a bar of 0.35 and 1.42 for predicting no change", "least_change_taken_as_resolved": "0.95 eV"}}}, "warnings": ["Under this face, ScAlN₂'s ordered cell has planes with unlike shares of Sc and Al, where a random alloy's are alike. So its bare levels and the values belong to this ordering and ending, and needn't be the alloy's.", "ScAlN₂ is a small ordered cell, which stands for a crystal whose mixed atoms are usually disordered. Its gap and band edges may differ from a random one's by a few tenths of an eV.", "Nothing tests how far the two crystals would react in time, or whether this interface could be grown. Other faces, endings or oxygen contents can give very different values."], "caution": "Some of these results are doubtful; see the notes after them.", "substrate": {"formula": "ScAlN2", "space_group": "Pmc2_1", "lattice_lengths_A": [3.322, 5.916, 4.934], "face": "(010)", "cells_in_the_ending": 1, "outer_planes_before_relaxing": "ScN, AlN at 1.0 Å, AlN at 2.8 Å", "on_the_relaxed_bare_face": "each element's outermost atom lies at a depth of 0.0 Å for Sc, 0.0 Å for N and 0.9 Å for Al", "hse06_gap_eV": 4.21, "r2scan_rvv10_gap_without_spin_orbit_coupling_eV": 3.37, "spin_orbit_coupling_included": false, "bare_ionisation_energy_eV": 4.51, "bare_electron_affinity_eV": 0.3}, "film": {"formula": "BiScO3", "space_group": "Cc", "lattice_lengths_A": [9.855, 5.791, 10.05], "face": "(010)", "cells_in_the_ending": 1, "outer_planes_before_relaxing": "O₄, Bi₂O₂ at 0.9 Å, Sc₄ at 1.3 Å, Bi₂O₂ at 1.7 Å", "on_the_relaxed_bare_face": "each element's outermost atom lies at a depth of 0.0 Å for Bi, 1.0 Å for O and 1.9 Å for Sc", "note": "The lattice lengths are the unstrained crystal's, and the bare levels the strained film's.", "hse06_gap_eV": 3.52, "r2scan_rvv10_gap_without_spin_orbit_coupling_eV": 3.1, "spin_orbit_coupling_included": true, "bare_ionisation_energy_eV": 6.36, "bare_electron_affinity_eV": 2.84}, "fit": "1 cell of BiScO₃(010) on 6 of ScAlN₂(010), with [100] along [100], in 98.3 Å² and 332 atoms; the film is strained by +3.6% and +0.9% in the plane and −0.9% along its normal", "values": {"valence_offset_eV": -1.48, "conduction_offset_eV": -2.17, "work_of_separation_J_per_m2": 1.83, "shortest_distance_across_A": 2.09, "interface_dipole_eV": 0.37, "alignment": "staggered (type II), with the lower conduction edge in BiScO₃ and the higher valence edge in ScAlN₂"}, "standard_errors": {}, "definitions": {"valence_offset_eV": "The film's valence edge less the substrate's.", "conduction_offset_eV": "The film's conduction edge less the substrate's.", "work_of_separation_J_per_m2": "The energy to part the interface into two relaxed slabs, with the film still strained.", "shortest_distance_across_A": "The shortest distance between an atom of the substrate and one of the film.", "interface_dipole_eV": "How far joining raises the film's levels against the substrate's, from where a common vacuum level puts them."}, "search": ["the learned potential PET-MAD, with D3's dispersion, relaxed 32 placings, and has a work of separation of 2.04 J/m² for this one, against its own bare slabs", "ScAlN₂ ends, before relaxing and in one cell of its face, in ScN, AlN at 1.0 Å, AlN at 2.8 Å", "BiScO₃ ends, before relaxing and in one cell of its face, in O₄, Bi₂O₂ at 0.9 Å, Sc₄ at 1.3 Å, Bi₂O₂ at 1.7 Å", "ScAlN₂'s indices are on its ordered cell's axes, and its (010) is the (10-10) face of its parent wurtzite"], "other_endings": [], "bonding": "shortest distance across 2.09 Å (O–Sc, the film's atom first); contacts within 1.17 times their covalent radii and 0.7 Å of both atoms' shortest: O–Sc 8.1 per nm² at 2.09–2.22 Å, Bi–N 3.1 per nm² at 2.19–2.24 Å, Bi–Al 1.0 per nm² at 2.79 Å", "structure": {"cell_A": [[-9.965, 0.0, 0.0], [-3.322, -9.868, 0.0], [0.0, 0.0, 56.0]], "symbols": "Sc N Al N N Al N Sc Sc N Al N N Al N Sc Sc N Al N N Al N Sc Sc N Al N N Al N Sc Sc N Al N N Al N Sc Sc N Al N N Al N Sc Sc N Al N N Al N Sc Sc N Al N N Al N Sc Sc N Al N N Al N Sc Sc N Al N N Al N Sc Sc N Al N N Al N Sc Sc N Al N N Al N Sc Sc N Al N N Al N Sc Sc N Al N N Al N Sc Sc N Al N N Al N Sc Sc N Al N N Al N Sc Sc N Al N N Al N Sc Sc N Al N N Al N Sc Sc N Al N N Al N Sc Sc N Al N N Al N Sc Sc N Al N N Al N Sc Sc N Al N N Al N Sc Sc N Al N N Al N Sc Sc N Al N N Al N Sc O O O O O O Bi Bi Sc Sc Sc Sc Bi Bi O O O O O O O O O O O O Bi Bi Sc Sc Sc Sc Bi Bi O O O O O O O O O O O O Bi Bi Sc Sc Sc Sc Bi Bi O O O O O O O O O O O O Bi Bi Sc Sc Sc Sc Bi Bi O O O O O O O O O O O O Bi Bi Sc Sc Sc Sc Bi Bi O O O O O O O O O O O O Bi Bi Sc Sc Sc Sc Bi Bi O O O O O O O O O O O O Bi Bi Sc Sc Sc Sc Bi Bi O O O O O O", "substrate_atoms": 192, "positions_from_the_learned_potential_A": [[-9.97, -4.96, 6.6], [-9.97, -2.07, 6.63], [-8.31, -2.5, 7.46], [-8.31, -4.42, 7.61], [-8.31, -1.96, 9.28], [-8.31, -0.09, 9.4], [-9.97, -4.63, 10.3], [-9.97, -2.46, 10.35], [-9.97, -4.93, 12.42], [-9.97, -2.16, 12.47], [-8.3, -2.56, 13.39], [-8.3, -4.44, 13.51], [-8.3, -1.97, 15.16], [-8.3, -0.09, 15.28], [-9.97, -4.63, 16.21], [-9.97, -2.46, 16.26], [-9.97, -4.93, 18.33], [-9.97, -2.16, 18.38], [-8.3, -2.56, 19.31], [-8.3, -4.44, 19.43], [-8.3, -1.97, 21.08], [-8.3, -0.09, 21.2], [-9.97, -4.63, 22.13], [-9.97, -2.46, 22.17], [-9.99, -4.95, 24.23], [-9.99, -2.17, 24.27], [-8.33, -2.61, 25.14], [-8.3, -4.49, 25.27], [-8.41, -2.07, 26.87], [-8.36, -0.19, 26.92], [-9.95, -4.81, 28.02], [-9.93, -2.72, 28.29], [-6.65, -4.96, 6.6], [-6.65, -2.07, 6.63], [-4.99, -2.5, 7.46], [-4.99, -4.42, 7.61], [-4.99, -1.96, 9.28], [-4.99, -0.09, 9.4], [-6.65, -4.63, 10.3], [-6.65, -2.46, 10.35], [-6.64, -4.93, 12.42], [-6.64, -2.16, 12.47], [-4.98, -2.56, 13.39], [-4.98, -4.44, 13.51], [-4.98, -1.97, 15.16], [-4.98, -0.09, 15.28], [-6.64, -4.63, 16.21], [-6.64, -2.46, 16.26], [-6.64, -4.93, 18.33], [-6.64, -2.16, 18.38], [-4.98, -2.56, 19.31], [-4.98, -4.44, 19.43], [-4.98, -1.97, 21.08], [-4.98, -0.09, 21.2], [-6.64, -4.63, 22.13], [-6.64, -2.46, 22.17], [-6.62, -4.96, 24.23], [-6.65, -2.14, 24.27], [-4.99, -2.5, 25.21], [-4.98, -4.36, 25.28], [-5.02, -1.95, 27.01], [-4.98, -0.07, 27.17], [-6.66, -4.59, 27.99], [-6.8, -2.46, 28.03], [-6.65, -0.03, 6.6], [-9.97, -7.01, 6.63], [-8.31, -7.44, 7.46], [-8.31, -9.36, 7.61], [-8.31, -6.9, 9.28], [-8.31, -5.02, 9.4], [-9.97, -9.56, 10.3], [-9.97, -7.4, 10.35], [-9.97, -9.86, 12.42], [-9.97, -7.09, 12.47], [-8.3, -7.49, 13.39], [-8.3, -9.37, 13.51], [-8.3, -6.9, 15.16], [-8.3, -5.03, 15.28], [-9.97, -9.56, 16.21], [-9.97, -7.4, 16.26], [-9.97, -9.86, 18.33], [-9.97, -7.09, 18.38], [-8.3, -7.49, 19.31], [-8.3, -9.37, 19.43], [-8.3, -6.9, 21.08], [-8.3, -5.03, 21.2], [-9.97, -9.56, 22.13], [-9.97, -7.4, 22.17], [-9.95, -9.84, 24.23], [-9.97, -7.12, 24.3], [-8.3, -7.49, 25.23], [-8.3, -9.38, 25.38], [-8.26, -6.93, 27.0], [-8.28, -5.02, 27.08], [-10.12, -9.64, 28.01], [-9.92, -7.2, 28.11], [-3.33, -4.96, 6.6], [-3.33, -2.07, 6.63], [-1.67, -2.5, 7.46], [-1.67, -4.42, 7.61], [-1.67, -1.96, 9.28], [-1.67, -0.09, 9.4], [-3.33, -4.63, 10.3], [-3.33, -2.46, 10.35], [-3.32, -4.93, 12.42], [-3.32, -2.16, 12.47], [-1.66, -2.56, 13.39], [-1.66, -4.44, 13.51], [-1.66, -1.97, 15.16], [-1.66, -0.09, 15.28], [-3.32, -4.63, 16.21], [-3.32, -2.46, 16.26], [-3.32, -4.93, 18.33], [-3.32, -2.16, 18.38], [-1.66, -2.56, 19.31], [-1.66, -4.44, 19.43], [-1.66, -1.97, 21.08], [-1.66, -0.09, 21.2], [-3.32, -4.63, 22.13], [-3.32, -2.46, 22.17], [-3.32, -4.91, 24.25], [-3.3, -2.12, 24.32], [-1.65, -2.53, 25.29], [-1.66, -4.41, 25.34], [-1.61, -1.98, 27.14], [-1.55, -0.09, 27.1], [-3.33, -4.58, 28.04], [-3.41, -2.48, 28.13], [-3.33, -0.03, 6.6], [-6.65, -7.01, 6.63], [-4.99, -7.44, 7.46], [-4.99, -9.36, 7.61], [-4.99, -6.9, 9.28], [-4.99, -5.02, 9.4], [-6.65, -9.56, 10.3], [-6.65, -7.4, 10.35], [-6.64, -9.86, 12.42], [-6.64, -7.09, 12.47], [-4.98, -7.49, 13.39], [-4.98, -9.37, 13.51], [-4.98, -6.9, 15.16], [-4.98, -5.03, 15.28], [-6.64, -9.56, 16.21], [-6.64, -7.4, 16.26], [-6.64, -9.86, 18.33], [-6.64, -7.09, 18.38], [-4.98, -7.49, 19.31], [-4.98, -9.37, 19.43], [-4.98, -6.9, 21.08], [-4.98, -5.03, 21.2], [-6.64, -9.56, 22.13], [-6.64, -7.4, 22.17], [-6.63, -9.83, 24.26], [-6.63, -7.14, 24.28], [-4.94, -7.48, 25.21], [-4.94, -9.37, 25.35], [-4.93, -6.77, 26.9], [-5.0, -4.88, 27.08], [-6.54, -9.42, 28.0], [-6.49, -7.18, 28.06], [-9.97, -0.03, 6.6], [-3.33, -7.01, 6.63], [-11.63, -7.44, 7.46], [-11.63, -9.36, 7.61], [-11.63, -6.9, 9.28], [-11.63, -5.02, 9.4], [-3.33, -9.56, 10.3], [-3.33, -7.4, 10.35], [-3.32, -9.86, 12.42], [-3.32, -7.09, 12.47], [-11.63, -7.49, 13.39], [-11.63, -9.37, 13.51], [-11.63, -6.9, 15.16], [-11.63, -5.03, 15.28], [-3.32, -9.56, 16.21], [-3.32, -7.4, 16.26], [-3.32, -9.86, 18.33], [-3.32, -7.09, 18.38], [-11.63, -7.49, 19.31], [-11.63, -9.37, 19.43], [-11.63, -6.9, 21.08], [-11.63, -5.03, 21.2], [-3.32, -9.56, 22.13], [-3.32, -7.4, 22.17], [-9.97, -0.02, 24.2], [-3.31, -7.08, 24.27], [-11.65, -7.48, 25.26], [-11.64, -9.36, 25.25], [-11.68, -6.9, 27.04], [-11.63, -5.0, 27.1], [-3.2, -9.45, 28.05], [-3.39, -6.95, 28.27], [-5.45, -5.98, 49.38], [-10.54, -5.65, 49.4], [-7.85, -4.0, 49.03], [-3.28, -3.72, 49.19], [-6.53, -1.24, 48.5], [-6.64, -8.86, 48.25], [-5.24, -4.08, 48.59], [-8.73, -5.83, 48.54], [-8.48, -9.87, 47.87], [-5.27, -7.29, 47.98], [-8.13, -2.34, 47.94], [-1.84, -4.63, 48.25], [-2.0, -0.83, 47.77], [-11.78, -8.48, 47.67], [-10.28, -2.99, 47.72], [-3.04, -6.36, 47.64], [-9.55, -8.48, 46.91], [-4.12, -8.87, 47.18], [-3.99, -1.27, 46.85], [-8.68, -0.6, 46.75], [-10.02, -5.59, 46.63], [-5.52, -5.88, 46.49], [-2.52, -4.01, 46.25], [-7.83, -3.42, 46.25], [-1.54, -1.23, 45.65], [-11.94, -7.94, 45.58], [-10.04, -3.61, 45.7], [-3.4, -5.92, 45.57], [-3.33, -9.75, 45.26], [-9.91, -7.27, 45.25], [-3.35, -2.36, 45.2], [-6.71, -4.77, 45.15], [-6.79, -1.04, 44.87], [-6.62, -8.63, 44.79], [-5.28, -3.18, 44.82], [-7.98, -6.49, 44.78], [-4.58, -8.57, 44.01], [-9.54, -8.93, 43.99], [-8.8, -1.02, 43.97], [-3.79, -0.69, 43.95], [-5.46, -5.63, 43.6], [-10.46, -5.96, 43.58], [-7.87, -4.0, 43.56], [-2.92, -3.64, 43.54], [-6.39, -1.51, 42.72], [-6.97, -8.1, 42.72], [-4.95, -3.69, 42.72], [-8.44, -5.93, 42.7], [-8.35, -9.74, 42.37], [-5.02, -7.27, 42.35], [-8.34, -2.34, 42.33], [-1.71, -4.81, 42.32], [-1.81, -0.99, 41.98], [-11.59, -8.63, 41.97], [-10.3, -3.17, 41.96], [-3.07, -6.44, 41.96], [-9.56, -8.57, 41.14], [-4.55, -8.93, 41.12], [-3.82, -1.02, 41.11], [-8.77, -0.69, 41.08], [-10.44, -5.63, 40.73], [-5.47, -5.96, 40.71], [-2.89, -4.0, 40.69], [-7.9, -3.64, 40.68], [-1.41, -1.51, 39.86], [-11.96, -8.1, 39.86], [-9.94, -3.69, 39.85], [-3.46, -5.93, 39.84], [-3.37, -9.74, 39.5], [-10.0, -7.27, 39.48], [-3.36, -2.34, 39.47], [-6.69, -4.81, 39.45], [-6.79, -0.99, 39.11], [-6.61, -8.63, 39.1], [-5.31, -3.17, 39.09], [-8.06, -6.44, 39.09], [-4.58, -8.57, 38.27], [-9.54, -8.93, 38.25], [-8.8, -1.02, 38.24], [-3.79, -0.69, 38.21], [-5.46, -5.63, 37.87], [-10.46, -5.96, 37.84], [-7.87, -4.0, 37.82], [-2.92, -3.64, 37.81], [-6.39, -1.51, 36.99], [-6.97, -8.1, 36.99], [-4.95, -3.69, 36.98], [-8.44, -5.93, 36.97], [-8.35, -9.74, 36.63], [-5.02, -7.27, 36.61], [-8.34, -2.34, 36.6], [-1.71, -4.81, 36.58], [-1.81, -0.99, 36.24], [-11.59, -8.63, 36.23], [-10.3, -3.17, 36.23], [-3.07, -6.44, 36.22], [-9.56, -8.57, 35.4], [-4.55, -8.93, 35.39], [-3.82, -1.02, 35.37], [-8.77, -0.69, 35.34], [-10.48, -5.65, 34.94], [-5.46, -5.96, 34.96], [-2.87, -3.99, 34.95], [-7.91, -3.73, 34.95], [-1.45, -1.49, 34.11], [-11.98, -8.07, 34.13], [-9.94, -3.71, 34.14], [-3.43, -5.9, 34.16], [-3.37, -9.75, 33.77], [-10.05, -7.31, 33.68], [-3.35, -2.34, 33.69], [-6.68, -4.86, 33.65], [-6.73, -1.02, 33.44], [-6.65, -8.74, 33.34], [-5.33, -3.21, 33.38], [-8.0, -6.66, 33.24], [-4.54, -8.62, 32.49], [-9.64, -8.96, 32.54], [-8.85, -1.07, 32.61], [-4.12, -0.77, 32.62], [-5.46, -5.59, 32.05], [-10.33, -5.8, 32.03], [-7.88, -4.08, 32.11], [-2.97, -3.73, 32.0], [-6.51, -1.55, 31.37], [-7.01, -8.51, 31.18], [-5.05, -3.45, 31.22], [-8.38, -6.16, 31.14], [-8.67, -9.71, 30.87], [-4.36, -7.01, 31.26], [-8.73, -2.53, 31.26], [-1.65, -4.74, 30.82], [-5.67, -9.83, 29.98], [-11.64, -9.54, 29.67], [-10.48, -3.11, 30.38], [-2.69, -6.46, 30.3], [-9.38, -7.87, 29.99], [-5.07, -7.55, 29.56], [-4.07, -1.48, 29.89], [-8.28, -1.91, 29.45]], "relaxed_positions_A": [[-9.97, -4.96, 6.6], [-9.97, -2.07, 6.63], [-8.31, -2.5, 7.46], [-8.31, -4.42, 7.61], [-8.31, -1.96, 9.28], [-8.31, -0.09, 9.4], [-9.97, -4.63, 10.3], [-9.97, -2.46, 10.35], [-9.97, -4.93, 12.42], [-9.97, -2.16, 12.47], [-8.3, -2.56, 13.39], [-8.3, -4.44, 13.51], [-8.3, -1.97, 15.16], [-8.3, -0.09, 15.28], [-9.97, -4.63, 16.21], [-9.97, -2.46, 16.26], [-9.97, -4.93, 18.33], [-9.97, -2.16, 18.38], [-8.3, -2.56, 19.31], [-8.3, -4.44, 19.43], [-8.3, -1.97, 21.08], [-8.3, -0.09, 21.2], [-9.97, -4.63, 22.13], [-9.97, -2.46, 22.17], [-9.99, -4.96, 24.24], [-9.99, -2.16, 24.27], [-8.33, -2.62, 25.14], [-8.31, -4.5, 25.28], [-8.4, -2.07, 26.88], [-8.37, -0.19, 26.92], [-9.96, -4.81, 28.03], [-9.93, -2.72, 28.3], [-6.65, -4.96, 6.6], [-6.65, -2.07, 6.63], [-4.99, -2.5, 7.46], [-4.99, -4.42, 7.61], [-4.99, -1.96, 9.28], [-4.99, -0.09, 9.4], [-6.65, -4.63, 10.3], [-6.65, -2.46, 10.35], [-6.64, -4.93, 12.42], [-6.64, -2.16, 12.47], [-4.98, -2.56, 13.39], [-4.98, -4.44, 13.51], [-4.98, -1.97, 15.16], [-4.98, -0.09, 15.28], [-6.64, -4.63, 16.21], [-6.64, -2.46, 16.26], [-6.64, -4.93, 18.33], [-6.64, -2.16, 18.38], [-4.98, -2.56, 19.31], [-4.98, -4.44, 19.43], [-4.98, -1.97, 21.08], [-4.98, -0.09, 21.2], [-6.64, -4.63, 22.13], [-6.64, -2.46, 22.17], [-6.63, -4.96, 24.23], [-6.65, -2.13, 24.27], [-4.99, -2.51, 25.21], [-4.98, -4.38, 25.29], [-5.02, -1.96, 27.01], [-4.99, -0.07, 27.18], [-6.66, -4.59, 27.98], [-6.79, -2.47, 28.04], [-6.65, -0.03, 6.6], [-9.97, -7.01, 6.63], [-8.31, -7.44, 7.46], [-8.31, -9.36, 7.61], [-8.31, -6.9, 9.28], [-8.31, -5.02, 9.4], [-9.97, -9.56, 10.3], [-9.97, -7.4, 10.35], [-9.97, -9.86, 12.42], [-9.97, -7.09, 12.47], [-8.3, -7.49, 13.39], [-8.3, -9.37, 13.51], [-8.3, -6.9, 15.16], [-8.3, -5.03, 15.28], [-9.97, -9.56, 16.21], [-9.97, -7.4, 16.26], [-9.97, -9.86, 18.33], [-9.97, -7.09, 18.38], [-8.3, -7.49, 19.31], [-8.3, -9.37, 19.43], [-8.3, -6.9, 21.08], [-8.3, -5.03, 21.2], [-9.97, -9.56, 22.13], [-9.97, -7.4, 22.17], [-9.95, -9.85, 24.23], [-9.97, -7.11, 24.3], [-8.3, -7.5, 25.23], [-8.3, -9.39, 25.39], [-8.27, -6.94, 27.01], [-8.29, -5.03, 27.09], [-10.14, -9.63, 28.0], [-9.92, -7.2, 28.12], [-3.33, -4.96, 6.6], [-3.33, -2.07, 6.63], [-1.67, -2.5, 7.46], [-1.67, -4.42, 7.61], [-1.67, -1.96, 9.28], [-1.67, -0.09, 9.4], [-3.33, -4.63, 10.3], [-3.33, -2.46, 10.35], [-3.32, -4.93, 12.42], [-3.32, -2.16, 12.47], [-1.66, -2.56, 13.39], [-1.66, -4.44, 13.51], [-1.66, -1.97, 15.16], [-1.66, -0.09, 15.28], [-3.32, -4.63, 16.21], [-3.32, -2.46, 16.26], [-3.32, -4.93, 18.33], [-3.32, -2.16, 18.38], [-1.66, -2.56, 19.31], [-1.66, -4.44, 19.43], [-1.66, -1.97, 21.08], [-1.66, -0.09, 21.2], [-3.32, -4.63, 22.13], [-3.32, -2.46, 22.17], [-3.32, -4.91, 24.25], [-3.3, -2.12, 24.32], [-1.65, -2.54, 25.3], [-1.66, -4.42, 25.35], [-1.62, -1.98, 27.15], [-1.56, -0.09, 27.1], [-3.32, -4.57, 28.04], [-3.4, -2.47, 28.14], [-3.33, -0.03, 6.6], [-6.65, -7.01, 6.63], [-4.99, -7.44, 7.46], [-4.99, -9.36, 7.61], [-4.99, -6.9, 9.28], [-4.99, -5.02, 9.4], [-6.65, -9.56, 10.3], [-6.65, -7.4, 10.35], [-6.64, -9.86, 12.42], [-6.64, -7.09, 12.47], [-4.98, -7.49, 13.39], [-4.98, -9.37, 13.51], [-4.98, -6.9, 15.16], [-4.98, -5.03, 15.28], [-6.64, -9.56, 16.21], [-6.64, -7.4, 16.26], [-6.64, -9.86, 18.33], [-6.64, -7.09, 18.38], [-4.98, -7.49, 19.31], [-4.98, -9.37, 19.43], [-4.98, -6.9, 21.08], [-4.98, -5.03, 21.2], [-6.64, -9.56, 22.13], [-6.64, -7.4, 22.17], [-6.63, -9.84, 24.27], [-6.63, -7.13, 24.29], [-4.94, -7.48, 25.21], [-4.94, -9.37, 25.35], [-4.94, -6.79, 26.92], [-5.0, -4.89, 27.09], [-6.55, -9.43, 28.0], [-6.5, -7.18, 28.09], [-9.97, -0.03, 6.6], [-3.33, -7.01, 6.63], [-11.63, -7.44, 7.46], [-11.63, -9.36, 7.61], [-11.63, -6.9, 9.28], [-11.63, -5.02, 9.4], [-3.33, -9.56, 10.3], [-3.33, -7.4, 10.35], [-3.32, -9.86, 12.42], [-3.32, -7.09, 12.47], [-11.63, -7.49, 13.39], [-11.63, -9.37, 13.51], [-11.63, -6.9, 15.16], [-11.63, -5.03, 15.28], [-3.32, -9.56, 16.21], [-3.32, -7.4, 16.26], [-3.32, -9.86, 18.33], [-3.32, -7.09, 18.38], [-11.63, -7.49, 19.31], [-11.63, -9.37, 19.43], [-11.63, -6.9, 21.08], [-11.63, -5.03, 21.2], [-3.32, -9.56, 22.13], [-3.32, -7.4, 22.17], [-9.97, -0.02, 24.2], [-3.31, -7.07, 24.28], [-11.65, -7.48, 25.26], [-11.64, -9.36, 25.25], [-11.68, -6.91, 27.04], [-11.64, -5.02, 27.11], [-3.19, -9.45, 28.05], [-3.38, -7.0, 28.27], [-5.45, -5.98, 49.38], [-10.54, -5.66, 49.4], [-7.85, -4.0, 49.03], [-3.28, -3.73, 49.19], [-6.53, -1.24, 48.5], [-6.64, -8.86, 48.25], [-5.24, -4.09, 48.59], [-8.73, -5.84, 48.54], [-8.48, -9.87, 47.87], [-5.27, -7.29, 47.98], [-8.14, -2.35, 47.94], [-1.84, -4.64, 48.25], [-2.0, -0.83, 47.77], [-11.78, -8.48, 47.67], [-10.29, -2.99, 47.72], [-3.04, -6.37, 47.64], [-9.56, -8.49, 46.91], [-4.13, -8.87, 47.18], [-3.99, -1.28, 46.85], [-8.68, -0.61, 46.74], [-10.02, -5.59, 46.62], [-5.52, -5.89, 46.49], [-2.53, -4.02, 46.25], [-7.83, -3.42, 46.25], [-1.54, -1.23, 45.64], [-11.94, -7.94, 45.58], [-10.04, -3.62, 45.7], [-3.4, -5.93, 45.57], [-3.34, -9.75, 45.26], [-9.91, -7.27, 45.25], [-3.36, -2.36, 45.2], [-6.71, -4.78, 45.15], [-6.8, -1.04, 44.87], [-6.63, -8.64, 44.79], [-5.29, -3.19, 44.81], [-7.99, -6.49, 44.78], [-4.58, -8.58, 44.01], [-9.54, -8.94, 43.99], [-8.8, -1.03, 43.97], [-3.79, -0.7, 43.94], [-5.46, -5.63, 43.6], [-10.46, -5.96, 43.57], [-7.87, -4.0, 43.56], [-2.92, -3.65, 43.54], [-6.4, -1.52, 42.72], [-6.98, -8.11, 42.72], [-4.96, -3.7, 42.72], [-8.45, -5.93, 42.7], [-8.36, -9.75, 42.37], [-5.02, -7.28, 42.35], [-8.35, -2.35, 42.33], [-1.71, -4.82, 42.31], [-1.81, -1.0, 41.98], [-11.59, -8.64, 41.97], [-10.3, -3.17, 41.96], [-3.08, -6.45, 41.96], [-9.56, -8.58, 41.14], [-4.56, -8.94, 41.12], [-3.82, -1.03, 41.1], [-8.78, -0.7, 41.08], [-10.44, -5.63, 40.73], [-5.48, -5.96, 40.71], [-2.89, -4.0, 40.69], [-7.91, -3.65, 40.68], [-1.41, -1.52, 39.85], [-11.96, -8.11, 39.85], [-9.94, -3.7, 39.85], [-3.46, -5.93, 39.84], [-3.37, -9.75, 39.5], [-10.01, -7.28, 39.48], [-3.36, -2.35, 39.46], [-6.69, -4.82, 39.45], [-6.79, -1.0, 39.11], [-6.61, -8.64, 39.1], [-5.32, -3.17, 39.09], [-8.06, -6.45, 39.09], [-4.58, -8.58, 38.27], [-9.54, -8.94, 38.25], [-8.8, -1.03, 38.24], [-3.79, -0.7, 38.21], [-5.46, -5.63, 37.86], [-10.46, -5.96, 37.84], [-7.87, -4.0, 37.82], [-2.92, -3.65, 37.81], [-6.4, -1.52, 36.99], [-6.98, -8.11, 36.99], [-4.96, -3.7, 36.98], [-8.45, -5.93, 36.97], [-8.36, -9.75, 36.63], [-5.02, -7.28, 36.61], [-8.35, -2.35, 36.6], [-1.71, -4.82, 36.58], [-1.81, -1.0, 36.24], [-11.59, -8.64, 36.23], [-10.3, -3.17, 36.22], [-3.08, -6.45, 36.22], [-9.56, -8.58, 35.4], [-4.56, -8.94, 35.38], [-3.82, -1.03, 35.37], [-8.78, -0.7, 35.34], [-10.46, -5.65, 34.95], [-5.46, -5.97, 34.96], [-2.87, -4.0, 34.96], [-7.92, -3.72, 34.94], [-1.45, -1.5, 34.12], [-11.98, -8.08, 34.14], [-9.94, -3.72, 34.14], [-3.44, -5.92, 34.16], [-3.38, -9.75, 33.77], [-10.05, -7.31, 33.67], [-3.34, -2.36, 33.68], [-6.68, -4.86, 33.64], [-6.74, -1.05, 33.47], [-6.67, -8.75, 33.35], [-5.32, -3.22, 33.37], [-8.0, -6.67, 33.23], [-4.56, -8.61, 32.51], [-9.61, -8.99, 32.58], [-8.84, -1.08, 32.63], [-4.08, -0.79, 32.61], [-5.47, -5.6, 32.05], [-10.34, -5.82, 32.01], [-7.89, -4.09, 32.12], [-2.97, -3.73, 31.97], [-6.51, -1.57, 31.39], [-7.02, -8.5, 31.19], [-5.05, -3.45, 31.21], [-8.37, -6.19, 31.12], [-8.67, -9.74, 30.9], [-4.35, -7.01, 31.26], [-8.73, -2.54, 31.27], [-1.65, -4.75, 30.79], [-5.7, -9.82, 29.99], [-11.63, -9.55, 29.66], [-10.48, -3.1, 30.38], [-2.68, -6.49, 30.29], [-9.38, -7.89, 30.01], [-5.08, -7.57, 29.57], [-4.12, -1.45, 29.9], [-8.28, -1.91, 29.46]], "largest_force_eV_per_A": 0.072}, "notes_on_the_results": {"warnings": ["In the slab of BiScO₃, the elements' potentials have shifted from the bulk's by amounts that differ by 0.29 eV, and their mean places its edges.", "The joined cell has rearranged, moving an atom of O in BiScO₃ by 1.5 Å, and another search could end elsewhere.", "Alone, the slab of BiScO₃ has rearranged, moving an atom of Bi by 2.1 Å. Its bare levels are that slab's, and the work is measured against it.", "The joined cell is the search's own, and wasn't started again from the lower bare film, so it may not be the lowest. A lower one would have a higher work, and could have another line-up and dipole.", "The comparison with measurements had each search's own bare slabs and joined cell, so it doesn't test a work that is found this way.", "The comparison with measurements had no search of the whole zone, and took every spin–orbit shift from r²SCAN, so it doesn't test how the edges of BiScO₃ are found here."]}, "run_times": ["structure search with the learned potential PET-MAD and D3 (332 atoms): 1,169 s on 16 vCPUs (AMD EPYC).", "r²SCAN+rVV10 potentials and edges of a bulk crystal in our DFT code, 2 runs (8 to 20 atoms): 4 to 12 s each on 16 vCPUs (AMD EPYC).", "HSE06 band edges of a bulk crystal in our DFT code (8 atoms): 5 s on 16 vCPUs (AMD EPYC).", "HSE06 band edges of a bulk crystal in our DFT code (20 atoms): 8 s on 60 vCPUs (AMD EPYC).", "r²SCAN+rVV10 relaxation of a slab in our DFT code, 3 runs (140 to 332 atoms): 134 to 649 s each on 16 vCPUs (AMD EPYC, Intel Xeon).", "r²SCAN+rVV10 single point of a slab in our DFT code, 3 runs (140 to 332 atoms): 58 to 365 s each on 16 vCPUs (Intel Xeon).", "r²SCAN+rVV10 relaxation of the film that starts from the table's slab in our DFT code (140 atoms): 403 s on 16 vCPUs (Intel Xeon).", "r²SCAN+rVV10 single point of the film that starts from the table's slab in our DFT code (140 atoms): 82 s on 16 vCPUs (Intel Xeon).", "HSE06 band edges of ScAlN₂, at listed points and over the zone, in our DFT code (8 atoms): 7 s on 16 vCPUs (Intel Xeon).", "HSE06 band edges of BiScO₃, at listed points and over the zone, in our DFT code (20 atoms): 48 s on 16 vCPUs (Intel Xeon).", "HSE06 band edges of BiScO₃ over the zone, without and with spin–orbit coupling, each started from r²SCAN, in our DFT code (20 atoms): 552 s on 16 vCPUs (Intel Xeon)."]}